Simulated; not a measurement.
{"material": "P-4m2 CdZnTe₂(100) [zincblende (110)] on R3m InSe(0001)", "family": "junctions of semiconductors and insulators", "design": {"substrate": "InSe R3m", "film": "CdZnTe2", "fit": 1}, "method": "One abrupt interface between two stoichiometric slabs in vacuum, at 0 K, with the film strained to the substrate. Indices are on the axes of each space group's standard setting. Each crystal was relaxed beforehand in r²SCAN+rVV10 in VASP. The learned potential PET-MAD ranked its faces and endings, and with D3 chose the arrangement, and but for magnetic metals and some other magnets set the film's thinning and inner displacements and each slab's far face, which DFT holds as they are. r²SCAN+rVV10 in our DFT code (PAW, 480 eV, dipole correction) relaxed up to 6 Å on each side of the interface, and the same atoms of each slab alone, for up to three pairs of endings. The values are those of the pair with the highest work of separation less the cost of its two cuts, which is the potential's less what the bare slabs gain in DFT. Band edges are those of the unstrained bulk crystals in HSE06, plus any spin–orbit shift from r²SCAN in VASP, lined up by the atoms' potentials in each slab's middle, and followed to the interface along any field there.", "check_against_measurements": {"summary": "The valence offsets were compared with published measurements on 103 pairs, whatever face was measured, and the conduction offsets on 40, many of them derived from measured gaps. They were 0.91 and 0.93 eV off (root mean square). Half of the valence offsets were within 0.38 eV, but 19 missed by over 1 eV, and the worst by 3.9 eV. Sorted afterwards, those with a face that is said to be made neutral by a partly filled plane, or with a warning of a field, did no better than predicting no change, and those with a gap of over 6 eV were about 1.2 eV off. The work and the dipole are unchecked. About a fifth of the library was added after this comparison: most of its magnets, ordered alloys and semimetals, every crystal of over 24 atoms, and those with Pr, Nd or a noble gas.", "properties": {"valence offset": {"bar": "missed, with a mean error in a change of 0.92 eV, against a bar of 0.35 and 1.76 for predicting no change", "least_change_taken_as_resolved": "0.95 eV"}, "conduction offset": {"bar": "missed, with a mean error in a change of 0.70 eV, against a bar of 0.35 and 1.42 for predicting no change", "least_change_taken_as_resolved": "0.95 eV"}}}, "known_limit": "Our DFT code often warns that a k-mesh, which is shifted off Γ, lacks the crystal's symmetry. For 107 bulk crystals with that warning, the HSE06 gaps were within 0.1 eV of VASP's. Its effect on the slabs is untested.", "warnings": ["Under this face, CdZnTe₂'s ordered cell has planes with unlike shares of Cd and Zn, where a random alloy's are alike. So its bare levels and the values belong to this ordering and ending, and needn't be the alloy's.", "CdZnTe₂ is a small ordered cell, which stands for a crystal whose mixed atoms are usually disordered. Its gap and band edges may differ from a random one's by a few tenths of an eV.", "Nothing tests how far the two crystals would react in time, or whether this interface could be grown. Other faces, endings or oxygen contents can give very different values."], "substrate": {"formula": "InSe", "space_group": "R3m", "lattice_lengths_A": [4.022, 4.022, 25.297], "face": "(0001)", "cells_in_the_ending": 1, "outer_planes_before_relaxing": "Se, In at 1.3 Å", "on_the_relaxed_bare_face": "each element's outermost atom lies at a depth of 0.0 Å for Se and 1.3 Å for In", "hse06_gap_eV": 1.12, "r2scan_rvv10_gap_without_spin_orbit_coupling_eV": 0.8, "spin_orbit_coupling_included": true, "bare_ionisation_energy_eV": 5.68, "bare_electron_affinity_eV": 4.55}, "film": {"formula": "CdZnTe2", "space_group": "P-4m2", "lattice_lengths_A": [4.431, 4.431, 6.381], "face": "(100)", "cells_in_the_ending": 1, "outer_planes_before_relaxing": "CdTe, ZnTe at 2.2 Å", "on_the_relaxed_bare_face": "each element's outermost atom lies at a depth of 0.0 Å for Te, 0.8 Å for Cd and 2.3 Å for Zn", "note": "The lattice lengths are the unstrained crystal's, and the bare levels the strained film's.", "hse06_gap_eV": 1.53, "r2scan_rvv10_gap_without_spin_orbit_coupling_eV": 1.36, "spin_orbit_coupling_included": true, "bare_ionisation_energy_eV": 5.33, "bare_electron_affinity_eV": 3.8}, "fit": "5 cells of CdZnTe₂(100) on 10 of InSe(0001), with [021] along [41-50], in 140.1 Å² and 220 atoms; the film is strained by +3.4% and −4.1% in the plane and −0.3% along its normal", "values": {"valence_offset_eV": 0.35, "conduction_offset_eV": 0.75, "work_of_separation_J_per_m2": 0.17, "shortest_distance_across_A": 3.59, "interface_dipole_eV": -0.0, "alignment": "staggered (type II), with the lower conduction edge in InSe and the higher valence edge in CdZnTe₂"}, "standard_errors": {"work_of_separation_J_per_m2": 0.01, "valence_offset_eV": 0.06, "conduction_offset_eV": 0.06, "interface_dipole_eV": 0.03}, "definitions": {"valence_offset_eV": "The film's valence edge less the substrate's.", "conduction_offset_eV": "The film's conduction edge less the substrate's.", "work_of_separation_J_per_m2": "The energy to part the interface into two relaxed slabs, with the film still strained.", "shortest_distance_across_A": "The shortest distance between an atom of the substrate and one of the film.", "interface_dipole_eV": "How far joining raises the film's levels against the substrate's, from where a common vacuum level puts them.", "standard_errors": "Rough allowances for tied endings, a field in a slab, charge in r²SCAN's bands or a semimetal's gap on the k-mesh. They aren't statistical, and leave out the method's own error."}, "search": ["the learned potential PET-MAD, with D3's dispersion, relaxed 32 placings of 2 pairs of endings, and has a work of separation of 0.18 J/m² for this one", "InSe ends, before relaxing and in one cell of its face, in Se, In at 1.3 Å", "CdZnTe₂ ends, before relaxing and in one cell of its face, in CdTe, ZnTe at 2.2 Å", "CdZnTe₂'s indices are on its ordered cell's axes, and its (100) is the (110) face of its parent zincblende"], "other_endings": ["in the same DFT with CdZnTe₂ ending in ZnTe, CdTe at 2.2 Å, which ranks 0.02 J/m² behind: valence offset +0.22 eV, conduction offset +0.63 eV, dipole −0.06 eV and work of separation 0.15 J/m², with a bare ionisation energy of 5.40 eV for CdZnTe₂ and Te–Se nearest across (its joined cell's furthest atom, of Zn, moved 0.75 Å)", "another pair of endings ties with the first, in this ranking or in the potential's alone, so its values could have come first"], "bonding": "shortest distance across 3.59 Å (Te–Se, the film's atom first); contacts within 1.17 times their covalent radii and 0.7 Å of both atoms' shortest: none", "structure": {"cell_A": [[-2.011, 10.449, 0.0], [-12.066, -6.966, 0.0], [0.0, 0.0, 60.48]], "symbols": "Se In In Se Se In In Se Se In In Se Se In In Se Se In In Se Se In In Se Se In In Se Se In In Se Se In In Se Se In In Se Se In In Se Se In In Se Se In In Se Se In In Se Se In In Se Se In In Se Se In In Se Se In In Se Se In In Se Se In In Se Se In In Se Se In In Se Se In In Se Se In In Se Se In In Se Se In In Se Se In In Se Se In In Se Se In In Se Se In In Se Zn Te Cd Te Zn Te Cd Te Zn Te Cd Te Zn Te Cd Te Zn Te Cd Te Zn Te Cd Te Zn Te Cd Te Zn Te Cd Te Zn Te Cd Te Zn Te Cd Te Zn Te Cd Te Zn Te Cd Te Zn Te Cd Te Zn Te Cd Te Zn Te Cd Te Zn Te Cd Te Zn Te Cd Te Zn Te Cd Te Zn Te Cd Te Zn Te Cd Te Zn Te Cd Te Zn Te Cd Te Zn Te Cd Te Zn Te Cd Te Zn Te Cd Te", "substrate_atoms": 120, "positions_from_the_learned_potential_A": [[-8.04, 0.01, 7.39], [-10.05, -1.15, 8.66], [-10.06, -1.16, 11.46], [-6.03, -3.48, 12.73], [-10.06, -1.16, 15.83], [-8.04, -2.32, 17.1], [-8.04, -2.32, 19.89], [-10.06, -1.16, 21.16], [-8.04, -2.32, 24.26], [-10.06, -3.49, 25.53], [-12.08, -0.02, 28.36], [-8.02, -2.37, 29.55], [-10.05, 3.49, 7.39], [-12.06, 2.33, 8.66], [-12.07, 2.32, 11.46], [-8.04, 0.0, 12.73], [-12.07, 2.32, 15.83], [-10.06, 1.16, 17.1], [-10.06, 1.16, 19.89], [-12.07, 2.32, 21.16], [-10.06, 1.16, 24.26], [-12.07, -0.0, 25.55], [-2.02, 10.44, 28.36], [-10.02, 1.13, 29.56], [-4.02, 0.01, 7.39], [-6.03, -1.15, 8.66], [-6.03, -1.16, 11.46], [-4.02, 6.97, 12.73], [-6.03, -1.16, 15.83], [-4.02, -2.32, 17.1], [-4.02, -2.32, 19.89], [-6.03, -1.16, 21.16], [-4.02, -2.32, 24.26], [-8.04, 6.96, 25.53], [-8.01, -0.03, 28.31], [-4.03, -2.31, 29.59], [-6.03, 3.49, 7.39], [-8.04, 2.33, 8.66], [-8.04, 2.32, 11.46], [-4.02, 0.0, 12.73], [-8.04, 2.32, 15.83], [-6.03, 1.16, 17.1], [-6.03, 1.16, 19.89], [-8.04, 2.32, 21.16], [-6.03, 1.16, 24.26], [-8.04, -0.0, 25.52], [-10.05, 3.46, 28.32], [-6.04, 1.14, 29.64], [-6.03, -3.48, 7.39], [-8.04, -4.64, 8.66], [-8.04, -4.64, 11.46], [-6.03, 3.48, 12.73], [-8.04, -4.64, 15.83], [-8.04, 4.64, 17.1], [-8.04, 4.64, 19.89], [-8.04, -4.64, 21.16], [-8.04, 4.64, 24.26], [-10.06, 3.49, 25.53], [-10.07, -3.51, 28.33], [-8.04, 4.6, 29.61], [-2.01, 3.49, 7.39], [-4.02, 2.33, 8.66], [-4.02, 2.32, 11.46], [-0.0, 0.0, 12.73], [-4.02, 2.32, 15.83], [-2.01, 1.16, 17.1], [-2.01, 1.16, 19.89], [-4.02, 2.32, 21.16], [-2.01, 1.16, 24.26], [-4.03, 0.0, 25.52], [-6.05, 3.44, 28.32], [-2.05, 1.17, 29.58], [-4.02, 6.97, 7.39], [-6.03, 5.81, 8.66], [-6.03, 5.81, 11.46], [-2.01, 3.48, 12.73], [-6.03, 5.81, 15.83], [-4.02, 4.64, 17.1], [-4.02, 4.64, 19.89], [-6.03, 5.81, 21.16], [-4.02, 4.64, 24.26], [-6.04, 3.48, 25.53], [-8.02, 6.92, 28.31], [-4.04, 4.69, 29.53], [-10.05, -3.48, 7.39], [-12.06, -4.64, 8.66], [-12.07, -4.64, 11.46], [-10.06, 3.48, 12.73], [-12.07, -4.64, 15.83], [-10.06, -5.81, 17.1], [-10.06, -5.81, 19.89], [-12.07, -4.64, 21.16], [-10.06, -5.81, 24.26], [-14.08, 3.48, 25.55], [-2.01, 3.5, 28.31], [-12.05, 4.62, 29.64], [-12.06, 0.01, 7.39], [-2.01, 5.81, 8.66], [-2.01, 5.81, 11.46], [-10.06, -3.48, 12.73], [-2.01, 5.81, 15.83], [-12.07, -2.32, 17.1], [-12.07, -2.32, 19.89], [-2.01, 5.81, 21.16], [-12.07, -2.32, 24.26], [-2.01, 3.49, 25.53], [-4.01, 7.02, 28.29], [-12.07, -2.35, 29.66], [-12.06, -6.96, 7.39], [-2.01, -1.15, 8.66], [-2.01, -1.16, 11.46], [-12.07, 0.0, 12.73], [-2.01, -1.16, 15.83], [-2.01, 8.13, 17.1], [-2.01, 8.13, 19.89], [-2.01, -1.16, 21.16], [-2.01, 8.13, 24.26], [-4.02, 6.97, 25.51], [-4.05, 0.01, 28.3], [-2.02, 8.12, 29.65], [-12.56, 0.28, 52.26], [-11.73, -2.02, 53.09], [-0.75, 3.8, 50.77], [-11.22, 1.71, 50.58], [-12.27, 0.57, 48.44], [-11.68, -1.98, 48.44], [-0.82, 3.73, 46.24], [-11.27, 1.66, 46.24], [-12.27, 0.57, 44.03], [-11.68, -1.98, 44.03], [-0.82, 3.73, 41.82], [-11.27, 1.66, 41.82], [-12.27, 0.57, 39.61], [-11.68, -1.98, 39.61], [-0.83, 3.73, 37.43], [-11.3, 1.66, 37.4], [-12.29, 0.6, 35.15], [-11.71, -1.97, 35.21], [-1.12, 3.42, 33.5], [-11.45, 1.53, 32.87], [-8.14, 5.15, 52.26], [-7.31, 2.86, 53.09], [-8.4, 1.71, 50.77], [-6.8, 6.59, 50.58], [-7.85, 5.45, 48.44], [-7.26, 2.89, 48.44], [-8.46, 1.64, 46.24], [-6.85, 6.53, 46.24], [-7.85, 5.45, 44.03], [-7.26, 2.89, 44.03], [-8.46, 1.64, 41.82], [-6.85, 6.53, 41.82], [-7.85, 5.45, 39.61], [-7.26, 2.89, 39.61], [-8.49, 1.65, 37.43], [-6.88, 6.53, 37.4], [-7.84, 5.49, 35.12], [-7.26, 2.93, 35.24], [-8.82, 1.39, 33.6], [-7.01, 6.43, 32.84], [-1.7, -0.42, 52.26], [-2.88, 7.74, 53.09], [-3.97, 6.58, 50.77], [-0.37, 1.02, 50.58], [-1.41, -0.12, 48.44], [-2.83, 7.77, 48.44], [-4.03, 6.51, 46.24], [-0.41, 0.96, 46.24], [-1.41, -0.12, 44.03], [-2.83, 7.77, 44.03], [-4.03, 6.51, 41.82], [-0.41, 0.96, 41.82], [-1.41, -0.12, 39.61], [-2.83, 7.77, 39.61], [-4.07, 6.52, 37.43], [-0.43, 0.96, 37.4], [-1.4, -0.11, 35.14], [-2.87, 7.76, 35.21], [-4.37, 6.17, 33.53], [-0.55, 0.82, 32.87], [-9.34, -2.51, 52.26], [-8.51, -4.8, 53.09], [-11.61, 4.49, 50.77], [-8.01, -1.07, 50.58], [-9.05, -2.21, 48.44], [-8.47, -4.77, 48.44], [-11.68, 4.42, 46.24], [-8.05, -1.13, 46.24], [-9.05, -2.21, 44.03], [-8.47, -4.77, 44.03], [-11.68, 4.42, 41.82], [-8.05, -1.13, 41.82], [-9.05, -2.21, 39.61], [-8.47, -4.77, 39.61], [-11.69, 4.44, 37.42], [-8.08, -1.12, 37.41], [-9.06, -2.17, 35.16], [-8.48, -4.74, 35.2], [-11.99, 4.13, 33.53], [-8.22, -1.18, 32.91], [-4.92, 2.37, 52.26], [-4.09, 0.07, 53.09], [-5.18, -1.08, 50.77], [-3.58, 3.8, 50.58], [-4.63, 2.66, 48.44], [-4.04, 0.11, 48.44], [-5.24, -1.15, 46.24], [-3.63, 3.75, 46.24], [-4.63, 2.66, 44.03], [-4.04, 0.11, 44.03], [-5.24, -1.15, 41.82], [-3.63, 3.75, 41.82], [-4.63, 2.66, 39.61], [-4.04, 0.11, 39.61], [-5.27, -1.15, 37.44], [-3.65, 3.75, 37.42], [-4.61, 2.67, 35.18], [-4.04, 0.11, 35.23], [-5.57, -1.43, 33.55], [-3.78, 3.57, 32.89]], "relaxed_positions_A": [[-8.04, 0.01, 7.39], [-10.05, -1.15, 8.66], [-10.06, -1.16, 11.46], [-6.03, -3.48, 12.73], [-10.06, -1.16, 15.83], [-8.04, -2.32, 17.1], [-8.04, -2.32, 19.89], [-10.06, -1.16, 21.16], [-8.04, -2.32, 24.26], [-10.06, -3.49, 25.53], [-12.08, -0.01, 28.35], [-8.02, -2.37, 29.52], [-10.05, 3.49, 7.39], [-12.06, 2.33, 8.66], [-12.07, 2.32, 11.46], [-8.04, 0.0, 12.73], [-12.07, 2.32, 15.83], [-10.06, 1.16, 17.1], [-10.06, 1.16, 19.89], [-12.07, 2.32, 21.16], [-10.06, 1.16, 24.26], [-12.07, -0.0, 25.54], [-2.02, 10.45, 28.35], [-10.02, 1.13, 29.55], [-4.02, 0.01, 7.39], [-6.03, -1.15, 8.66], [-6.03, -1.16, 11.46], [-4.02, 6.97, 12.73], [-6.03, -1.16, 15.83], [-4.02, -2.32, 17.1], [-4.02, -2.32, 19.89], [-6.03, -1.16, 21.16], [-4.02, -2.32, 24.26], [-8.04, 6.96, 25.52], [-8.01, -0.03, 28.29], [-4.02, -2.3, 29.57], [-6.03, 3.49, 7.39], [-8.04, 2.33, 8.66], [-8.04, 2.32, 11.46], [-4.02, 0.0, 12.73], [-8.04, 2.32, 15.83], [-6.03, 1.16, 17.1], [-6.03, 1.16, 19.89], [-8.04, 2.32, 21.16], [-6.03, 1.16, 24.26], [-8.04, 0.0, 25.52], [-10.05, 3.47, 28.3], [-6.03, 1.15, 29.62], [-6.03, -3.48, 7.39], [-8.04, -4.64, 8.66], [-8.04, -4.64, 11.46], [-6.03, 3.48, 12.73], [-8.04, -4.64, 15.83], [-8.04, 4.64, 17.1], [-8.04, 4.64, 19.89], [-8.04, -4.64, 21.16], [-8.04, 4.64, 24.26], [-10.06, 3.48, 25.52], [-10.07, -3.51, 28.32], [-8.05, 4.61, 29.59], [-2.01, 3.49, 7.39], [-4.02, 2.33, 8.66], [-4.02, 2.32, 11.46], [0.0, 0.0, 12.73], [-4.02, 2.32, 15.83], [-2.01, 1.16, 17.1], [-2.01, 1.16, 19.89], [-4.02, 2.32, 21.16], [-2.01, 1.16, 24.26], [-4.03, 0.0, 25.52], [-6.05, 3.46, 28.31], [-2.05, 1.18, 29.56], [-4.02, 6.97, 7.39], [-6.03, 5.81, 8.66], [-6.03, 5.81, 11.46], [-2.01, 3.48, 12.73], [-6.03, 5.81, 15.83], [-4.02, 4.64, 17.1], [-4.02, 4.64, 19.89], [-6.03, 5.81, 21.16], [-4.02, 4.64, 24.26], [-6.04, 3.48, 25.53], [-8.01, 6.92, 28.3], [-4.04, 4.69, 29.51], [-10.05, -3.48, 7.39], [-12.06, -4.64, 8.66], [-12.07, -4.64, 11.46], [-10.06, 3.48, 12.73], [-12.07, -4.64, 15.83], [-10.06, -5.81, 17.1], [-10.06, -5.81, 19.89], [-12.07, -4.64, 21.16], [-10.06, -5.81, 24.26], [-14.07, 3.48, 25.54], [-2.01, 3.5, 28.3], [-12.05, 4.63, 29.62], [-12.06, 0.01, 7.39], [-2.01, 5.81, 8.66], [-2.01, 5.81, 11.46], [-10.06, -3.48, 12.73], [-2.01, 5.81, 15.83], [-12.07, -2.32, 17.1], [-12.07, -2.32, 19.89], [-2.01, 5.81, 21.16], [-12.07, -2.32, 24.26], [-2.01, 3.49, 25.52], [-4.02, 7.02, 28.28], [-12.07, -2.34, 29.63], [-12.06, -6.96, 7.39], [-2.01, -1.15, 8.66], [-2.01, -1.16, 11.46], [-12.07, 0.0, 12.73], [-2.01, -1.16, 15.83], [-2.01, 8.13, 17.1], [-2.01, 8.13, 19.89], [-2.01, -1.16, 21.16], [-2.01, 8.13, 24.26], [-4.02, 6.97, 25.51], [-4.05, 0.01, 28.29], [-2.02, 8.12, 29.62], [-12.58, 0.28, 52.29], [-11.75, -2.02, 53.12], [-0.77, 3.8, 50.8], [-11.24, 1.71, 50.61], [-12.29, 0.57, 48.47], [-11.7, -1.98, 48.47], [-0.84, 3.73, 46.26], [-11.29, 1.66, 46.26], [-12.29, 0.57, 44.06], [-11.7, -1.98, 44.06], [-0.84, 3.73, 41.85], [-11.29, 1.66, 41.85], [-12.29, 0.57, 39.64], [-11.7, -1.98, 39.64], [-0.84, 3.73, 37.44], [-11.31, 1.66, 37.42], [-12.29, 0.61, 35.17], [-11.71, -1.97, 35.22], [-1.12, 3.42, 33.54], [-11.45, 1.54, 32.89], [-8.16, 5.15, 52.29], [-7.33, 2.86, 53.12], [-8.41, 1.71, 50.8], [-6.82, 6.59, 50.61], [-7.87, 5.45, 48.47], [-7.28, 2.89, 48.47], [-8.48, 1.64, 46.26], [-6.87, 6.53, 46.26], [-7.87, 5.45, 44.06], [-7.28, 2.89, 44.06], [-8.48, 1.64, 41.85], [-6.87, 6.53, 41.85], [-7.87, 5.45, 39.64], [-7.28, 2.89, 39.64], [-8.49, 1.65, 37.44], [-6.88, 6.53, 37.42], [-7.83, 5.49, 35.15], [-7.26, 2.92, 35.25], [-8.82, 1.38, 33.61], [-7.0, 6.43, 32.87], [-1.72, -0.42, 52.29], [-2.9, 7.74, 53.12], [-3.99, 6.58, 50.8], [-0.38, 1.02, 50.61], [-1.43, -0.12, 48.47], [-2.85, 7.77, 48.47], [-4.05, 6.51, 46.26], [-0.43, 0.96, 46.26], [-1.43, -0.12, 44.06], [-2.85, 7.77, 44.06], [-4.05, 6.51, 41.85], [-0.43, 0.96, 41.85], [-1.43, -0.12, 39.64], [-2.85, 7.77, 39.64], [-4.07, 6.52, 37.44], [-0.44, 0.95, 37.42], [-1.39, -0.1, 35.17], [-2.87, 7.76, 35.22], [-4.37, 6.17, 33.56], [-0.54, 0.83, 32.89], [-9.36, -2.51, 52.29], [-8.53, -4.8, 53.12], [-11.63, 4.49, 50.8], [-8.03, -1.07, 50.61], [-9.07, -2.21, 48.47], [-8.48, -4.77, 48.47], [-11.7, 4.42, 46.26], [-8.07, -1.13, 46.26], [-9.07, -2.21, 44.06], [-8.48, -4.77, 44.06], [-11.7, 4.42, 41.85], [-8.07, -1.13, 41.85], [-9.07, -2.21, 39.64], [-8.48, -4.77, 39.64], [-11.7, 4.44, 37.43], [-8.08, -1.12, 37.44], [-9.06, -2.16, 35.18], [-8.47, -4.74, 35.22], [-11.98, 4.14, 33.55], [-8.21, -1.18, 32.93], [-4.94, 2.37, 52.29], [-4.11, 0.07, 53.12], [-5.2, -1.08, 50.8], [-3.6, 3.8, 50.61], [-4.65, 2.66, 48.47], [-4.06, 0.11, 48.47], [-5.26, -1.15, 46.26], [-3.65, 3.75, 46.26], [-4.65, 2.66, 44.06], [-4.06, 0.11, 44.06], [-5.26, -1.15, 41.85], [-3.65, 3.75, 41.85], [-4.65, 2.66, 39.64], [-4.06, 0.11, 39.64], [-5.27, -1.15, 37.45], [-3.65, 3.75, 37.44], [-4.61, 2.67, 35.21], [-4.05, 0.1, 35.24], [-5.57, -1.44, 33.57], [-3.78, 3.57, 32.92]], "largest_force_eV_per_A": 0.016}, "run_times": ["structure search with the learned potential PET-MAD and D3 (220 atoms): 234 s on 16 vCPUs (Intel Xeon).", "r²SCAN+rVV10 potentials and edges of a bulk crystal in our DFT code, 2 runs (4 atoms): 5 to 8 s each on 16 vCPUs (AMD EPYC, Intel Xeon).", "HSE06 band edges of a bulk crystal in our DFT code, 2 runs (4 atoms): 8 to 13 s each on 16 vCPUs (AMD EPYC).", "r²SCAN+rVV10 relaxation of a slab in our DFT code, 5 runs (100 to 220 atoms): 91 to 1,982 s each on 16 vCPUs (AMD EPYC, Intel Xeon).", "r²SCAN+rVV10 single point of a slab in our DFT code, 5 runs (100 to 220 atoms): 96 to 504 s each on 16 vCPUs (AMD EPYC, Intel Xeon)."]}